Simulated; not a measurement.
{"formula": "Ti5Ga2Te2", "space_group": "Cmce", "property": "orbital make-up of the electronic states", "method": {"name": "r²SCAN, with Löwdin's projections of the states", "program": "our DFT code", "known_error": "In our tests on 61 crystals, our DFT code and VASP agreed within 0.05 eV on a centre and 1 point on a share nine times in ten, but another choice of orbitals often changes a share by 10 to 60% of itself, and typically moves a centre by 0.1 eV, or by 0.3 for an early metal's d and 0.7 for a metal's p."}, "notes": ["Our DFT code projects the states on free atoms' orbitals, made orthogonal by Löwdin's method, and our own script averages over energy, so counts and shares are approximate.", "A shell's centre is the mean energy of the middle 80% of its filled states, over all its element's atoms, and its marks are the means around their 10% and 90% points. Its count includes its share of the bonds, so a formally empty shell has one too.", "Energies are from the Fermi level, and states are counted down to −17 eV. A shell may have gaps between its marks, so its centre is a mean and needn't be a level. Weight in a distant band can pull a mark far out, and the centre too.", "Densities of states are of both spins, and are converged to about 5%, except beside narrow peaks and in dips. Those at the Fermi level are averaged over about 0.1 eV, so beside a steep edge they take in its tail.", "The rest of the states lies in shells that aren't named, such as most elements' outer s, or in no orbital, as between the atoms. Most metals' empty p shells aren't projected on, so their neighbours' counts and shares take in part of that weight.", "These states are calculated without spin–orbit coupling, which would split Te 5p."], "caution": "The crystal's structure or ground state is in some doubt; see the notes after the results.", "structure": {"cell": {"a": 13.723, "b": 6.942, "c": 6.915}, "sites": [["Ti", "4a", 0, 0, 0], ["Ti", "16g", 0.1248, 0.1651, 0.3333], ["Ga", "8f", 0, 0.1312, 0.63], ["Te", "8d", 0.2057, 0, 0]], "relaxed_in": "r²SCAN", "starting_structure": "a guess, made by putting other elements into another crystal's structure, and relaxing or resizing it with learned potentials"}, "values": {"filled_shells": {"Ti 3d": {"electrons_per_atom": 3.0, "centre_eV": -1.64, "lower_mark_eV": -5.1, "upper_mark_eV": -0.4}, "Ga 4s": {"electrons_per_atom": 1.2, "centre_eV": -7.01, "lower_mark_eV": -8.7, "upper_mark_eV": -4.3}, "Ga 4p": {"electrons_per_atom": 2.6, "centre_eV": -2.69, "lower_mark_eV": -6.5, "upper_mark_eV": -1.3}, "Te 5s": {"electrons_per_atom": 1.7, "centre_eV": -12.89, "lower_mark_eV": -13.6, "upper_mark_eV": -10.5}, "Te 5p": {"electrons_per_atom": 4.4, "centre_eV": -4.65, "lower_mark_eV": -6.3, "upper_mark_eV": -2.7}}, "states_at_the_fermi_level_per_eV_per_atom": 0.43, "mean_states_per_eV_per_atom_in_ranges_from_the_fermi_level": {"−1.5 to 0 eV": 0.67, "−0.3 to 0 eV": 0.46, "0 to 0.3 eV": 0.72, "0 to 1.5 eV": 0.99}, "shares_at_the_fermi_level_percent": {"Ti 3d": 87, "Ga 4p": 4, "Te 5p": 3, "the rest": 5}, "states_at_the_fermi_level_per_eV_per_atom_of_its_element": {"Ti 3d": 0.67, "Ga 4s": 0.004, "Ga 4p": 0.073, "Te 5s": 0.004, "Te 5p": 0.058}}, "ground_state": {"method": "r²SCAN", "program": "our DFT code", "energy_above_hull_meV_per_atom": 26, "magnetic_order": "antiferromagnetic"}, "notes_on_the_results": {"notes": ["Within 1.5 eV of the Fermi level the density of states, per eV and atom and averaged over about 0.1 eV, is highest (1.35) at the upper end of that range. Within 1.5 eV of the Fermi level it is lowest (0.016) at −1.20 eV.", "The remaining notes are on the crystal's structure and ground state.", "Only some starts reach its moments, and DFT often gives such a metal moments that the real one lacks, so this one's may not be real."]}, "run_times": {"this_property": ["Our DFT code, r²SCAN single point with density of states (18 atoms, 180 k-points, 1,210-point k-mesh for the density of states, spin-polarised): 4.7 min on 16 vCPUs (AMD EPYC)."]}}